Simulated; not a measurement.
{"subject": "The ideal tensile strength of the Σ13 (431)[-111] symmetric tilt boundary of Mo (bcc)", "series": ["Tensile strength of grain boundaries in Mo (bcc): symmetric tilt about [-111]", "Tensile strength of the Σ13 (431)[-111] symmetric tilt boundary in bcc crystals"], "method": "Plane-wave PAW DFT in VASP 6.6.1 (our patched build, which its runs name), at 0 K, without vibrations or spin–orbit coupling. A periodic bicrystal is stretched along its boundaries' normal, with its width held at the bulk's and no shear strain, and its atoms are relaxed at each step. The strength is the highest normal stress on that path. r²SCAN, PBEsol and RPBE each have a path of their own, on their own lattice and with their own random shaking. The cell is too small for a crack or a dislocation to start locally, so this is an ideal strength, far above a real one. The cell has 40 sites, is 2.7 Å across at its narrowest, and has two equivalent boundaries about 13 Å apart. Their starting form was proposed by a search on potentials, relaxed by DFT in our DFT code, and scaled to VASP's lattice. Strains count from that clean cell's height. The steps are of 3% strain, until the stress has fallen by a fifth, or for three steps after its highest. A bicrystal goes on past such a fall while it has slid more than it has opened, and for up to six steps after its highest while its stress is rising again. Two more, of 1.5% and 0.75%, then start from the highest point so far, and from any earlier peak that it fell a fifth from. Each step's start is shaken by 0.02 Å, and relaxed without symmetry, by an optimiser of ours, to 0.008 eV/Å, or until its stress is 30% under the highest. So a stress that is marked as not fully relaxed shows only where we stopped, and might have fallen to nothing. No test for saddles follows, and the highest point usually lies slightly past an instability. The perfect crystal is stretched along the same direction, but unshaken and in its smallest cell, so no slip or longer wave can lower its strength. The datasets are Mo_sv, the cutoff is 450 eV, and the Gaussian smearing is 0.15 eV. The bicrystal's mesh is 11×3×1. Stresses are corrected for the basis's own (Pulay) stress, which was found from the bulk's energies, and is +0.2 GPa in r²SCAN. The k-points that are listed for the lattice's runs are counted before the crystal's symmetry reduced them. The paths have no spin. r²SCAN's highest point is also solved from a start with parallel moments on its transition metals, though a rough first run in PBEsol can remove weak ones.", "known_errors": "In our tests, other shaking and a finer k-mesh changed 15 strengths of six boundaries by a median 2%, but one by over 10% (Cu with Bi), and moved Cu's stresses before the peak by up to 9% of its strength, and Al's by about 5%. Merely rerunning an Ir boundary that rearranges changed its strength by up to 12%. Doubling the cell's narrow side lowered the strength of Mo's Σ5 (310) by 11%, and made the Σ3 (111) of Mo and W give way sooner too, but didn't change that of NiAl's Σ5 (310). A second code, our DFT code, with the unstretched cell's height and shear relaxed, gave seven r²SCAN strengths from 5% lower to 0.5% higher. ", "lab_check": "Ideal strengths of grain boundaries have no lab check, as real ones fail from flaws at far lower stresses.", "the_perfect_crystal": {"strain_percent_and_stress_GPa": {"r²SCAN": [[0.0, -0.1], [3.0, 11.5], [6.0, 20.9], [9.0, 28.3], [12.0, 33.8], [15.0, 37.8], [18.0, 40.6], [21.0, 42.6], [24.0, 43.9], [27.0, 44.6], [30.0, 44.9], [30.75, 44.9], [31.5, 44.9], [33.0, 44.8], [36.0, 44.3], [39.0, 43.5]], "PBEsol": [[0.0, -0.2], [3.0, 11.8], [6.0, 21.2], [9.0, 28.5], [12.0, 34.3], [15.0, 38.3], [18.0, 41.2], [21.0, 43.3], [24.0, 44.7], [27.0, 45.5], [30.0, 45.7], [30.75, 45.8], [31.5, 45.7], [33.0, 45.7], [36.0, 45.2], [39.0, 44.4]], "RPBE": [[0.0, -0.2], [3.0, 10.5], [6.0, 18.8], [9.0, 25.4], [12.0, 30.4], [15.0, 33.9], [18.0, 36.3], [21.0, 38.1], [24.0, 39.2], [27.0, 39.8], [30.0, 40.0], [30.75, 40.0], [31.5, 40.0], [33.0, 39.9], [36.0, 39.4], [39.0, 38.7]]}, "strength_GPa": {"r²SCAN": 44.9, "PBEsol": 45.8, "RPBE": 40.0}, "r²SCAN_at_the_highest_stress": {"mean_sideways_stress_GPa": 27.6, "shear_stress_on_the_plane_GPa": 2.5}}, "the_boundary": {"strain_percent_and_stress_GPa": {"r²SCAN": [[0.0, 0.0], [3.0, 9.6], [6.0, 17.4], [9.0, 23.6], [12.0, 28.2], [13.5, 29.6], [14.25, 20.0, "not fully relaxed"], [15.0, 18.9, "not fully relaxed"]], "PBEsol": [[0.0, 0.2], [3.0, 10.1], [6.0, 18.1], [9.0, 24.4], [12.0, 29.1], [13.5, 30.7], [14.25, 31.1], [15.0, 17.9, "not fully relaxed"]], "RPBE": [[0.0, -0.3], [3.0, 8.6], [6.0, 15.8], [9.0, 21.4], [12.0, 25.4], [13.5, 26.5], [14.25, 17.0, "not fully relaxed"], [15.0, 15.5, "not fully relaxed"]]}, "strength_GPa": {"r²SCAN": 29.6, "PBEsol": 31.1, "RPBE": 26.5}, "r²SCAN_at_the_highest_stress": {"mean_sideways_stress_GPa": 17.5, "shear_stress_on_the_plane_GPa": 0.0}, "r²SCAN_structures": {"most_stretched_bond": {"atoms": "Mo–Mo", "length_A": {"at_0_percent": 2.49, "at_the_highest_stress": 2.98}, "its_nearer_atom_from_a_boundary_A": 0.6}, "roomiest_hole": {"at_0_percent": {"radius_to_the_nearest_nucleus_A": 2.0, "that_atom's_first_distance_from_a_boundary_A": 1}, "at_the_highest_stress": {"radius_to_the_nearest_nucleus_A": 2.3, "that_atom's_first_distance_from_a_boundary_A": 1}, "at_15_percent_not_fully_relaxed": {"radius_to_the_nearest_nucleus_A": 2.6, "that_atom's_first_distance_from_a_boundary_A": 1}}, "largest_sideways_slip_between_neighbours_A": {"at_the_highest_stress": 0.1, "at_15_percent_not_fully_relaxed": 0.2}}}, "result": {"strength_GPa": {"r²SCAN": 29.6, "PBEsol": 31.1, "RPBE": 26.5}, "change_from_the_perfect_crystal_percent": {"r²SCAN": -34.0, "PBEsol": -32.0, "RPBE": -33.8}, "agreement": "The methods span 15% of the highest strength. In r²SCAN, PBEsol and RPBE it's weaker than the perfect crystal."}, "structure": {"about": "The bicrystal at its highest stress, relaxed in r²SCAN, in Cartesian Å. Its boundaries began near 0.5 and 0.0 of its height.", "cell": [[2.732, 0.0, 0.0], [0.911, 9.289, 0.0], [0.0, 0.0, 28.655]], "atoms": ["Mo 1.34 1.57 0.73", "Mo 0.57 4.13 1.35", "Mo 2.47 6.74 2.12", "Mo 1.50 9.23 2.81", "Mo 2.45 2.47 3.44", "Mo 1.58 4.97 4.06", "Mo 3.37 7.48 4.83", "Mo 1.56 0.69 5.48", "Mo 0.66 3.20 6.15", "Mo 2.52 5.71 6.80", "Mo 1.59 8.23 7.53", "Mo 2.54 1.45 8.18", "Mo 1.64 3.96 8.85", "Mo 0.74 6.47 9.50", "Mo 2.53 8.97 10.26", "Mo 0.75 2.18 10.89", "Mo 2.61 4.71 11.53", "Mo 1.64 7.20 12.21", "Mo 2.63 0.52 12.97", "Mo 1.86 3.08 13.60", "Mo 2.32 7.72 15.06", "Mo 3.09 5.16 15.69", "Mo 1.18 2.56 16.45", "Mo 2.15 0.06 17.14", "Mo 1.21 6.82 17.77", "Mo 2.08 4.32 18.40", "Mo 0.29 1.82 19.16", "Mo 2.09 8.60 19.81", "Mo 2.99 6.09 20.48", "Mo 1.14 3.59 21.13", "Mo 2.06 1.06 21.86", "Mo 1.12 7.84 22.51", "Mo 2.02 5.33 23.19", "Mo 2.91 2.83 23.83", "Mo 1.12 0.32 24.60", "Mo 2.90 7.12 25.22", "Mo 1.05 4.59 25.86", "Mo 2.02 2.09 26.54", "Mo 1.02 8.77 27.31", "Mo 1.79 6.22 27.94"]}, "run_times": ["r²SCAN stresses of the perfect crystal, for its lattice, in VASP (1 atoms): 109 s on 16 vCPUs (AMD EPYC).", "PBEsol stresses of the perfect crystal, for its lattice, in VASP (1 atoms): 48 s on 16 vCPUs (AMD EPYC).", "RPBE stresses of the perfect crystal, for its lattice, in VASP (1 atoms): 51 s on 16 vCPUs (AMD EPYC).", "r²SCAN relaxation in VASP, 8 runs (40 atoms): 972 to 3,563 s each on 32 vCPUs (AMD EPYC, Intel Xeon).", "r²SCAN single point from other starting moments in VASP (40 atoms): 1,475 s on 32 vCPUs (AMD EPYC).", "PBEsol relaxation in VASP, 8 runs (40 atoms): 624 to 1,098 s each on 32 vCPUs (AMD EPYC, Intel Xeon).", "RPBE relaxation in VASP, 8 runs (40 atoms): 490 to 1,970 s each on 32 vCPUs (AMD EPYC, Intel Xeon).", "r²SCAN relaxation in VASP, 16 runs (1 atoms): 64 to 180 s each on 16 vCPUs (AMD EPYC, Intel Xeon).", "r²SCAN single point from other starting moments in VASP (1 atoms): 191 s on 16 vCPUs (AMD EPYC).", "PBEsol relaxation in VASP, 16 runs (1 atoms): 24 to 59 s each on 16 vCPUs (AMD EPYC, Intel Xeon).", "RPBE relaxation in VASP, 16 runs (1 atoms): 30 to 66 s each on 16 vCPUs (AMD EPYC, Intel Xeon)."]}